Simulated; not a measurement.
{"formula": "Y3Ir2Sn4", "space_group": "C2/m", "property": "Bader charges", "method": {"name": "r²SCAN, with Bader's analysis of the density", "program": "our DFT code", "known_error": "In our tests on over 100 crystals, our DFT code's and VASP's mean charges of an element differed by 0.01 e in the median, and by about 0.3 e at most, in perchlorates, where our DFT code's match a calculation with all the electrons."}, "notes": ["Sites are numbered by element in the order of the structure's list, and are given only where an element's atoms differ by 0.05 e or more.", "A Bader charge is not an oxidation state: in a salt it's usually smaller, and in an alloy it also counts how the atoms share the space.", "Our own script averages the atoms' charges, and gives any maximum of the density on a bond between two like atoms of a non-metal or metalloid to those atoms.", "Electrons between the atoms, as in an electride, count as an atom's unless the density has a maximum there.", "The values leave out spin–orbit coupling."], "values": {"mean_charges_e": {"Y": 1.63, "Ir": -1.39, "Sn": -0.53}, "charges_of_unlike_sites_e": {"Y1": 1.55, "Y2": 1.68, "Sn1": -0.25, "Sn2": -0.81}, "mean_basin_volumes_Å3": {"Y": 16.9, "Ir": 24.8, "Sn": 28.0}}, "structure": {"cell": {"a": 11.425, "b": 4.503, "c": 8.657, "beta": 107.72}, "sites": [["Y", "2a", 0, 0, 0], ["Y", "4i", 0.3639, 0, 0.3136], ["Ir", "4i", 0.3006, 0, 0.6205], ["Sn", "4i", 0.0812, 0, 0.3878], ["Sn", "4i", 0.3017, 0, 0.9268]], "relaxed_in": "r²SCAN", "starting_structure": "a guess, made by putting other elements into a known structure and scaling its cell"}, "ground_state": {"method": "r²SCAN", "program": "our DFT code", "energy_above_hull_meV_per_atom": 88, "magnetic_order": "none"}, "run_times": {"this_property": ["Our DFT code, r²SCAN single point with Bader charges (9 atoms, 480 k-points): 14 s on 16 vCPUs (Intel Xeon)."]}}